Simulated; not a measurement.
{"formula": "Ba2Mn2P2N", "space_group": "C2/m", "property": "orbital make-up of the electronic states", "method": {"name": "r²SCAN, with Löwdin's projections of the states", "program": "our DFT code", "known_error": "In our tests on 61 crystals, our DFT code and VASP agreed within 0.05 eV on a centre and 1 point on a share nine times in ten, but another choice of orbitals often changes a share by 10 to 60% of itself, and typically moves a centre by 0.1 eV, or by 0.3 for an early metal's d and 0.7 for a metal's p."}, "notes": ["Our DFT code projects the states on free atoms' orbitals, made orthogonal by Löwdin's method, and our own script averages over energy, so counts and shares are approximate.", "A shell's centre is the mean energy of the middle 80% of its filled states, over all its element's atoms, and its marks are the means around their 10% and 90% points. Its count includes its share of the bonds, so a formally empty shell has one too.", "What a shell has below the lowest energy that is counted, as in the 2s bands of N, O and F, is left out, so its count can be short.", "Energies are from the Fermi level, and states are counted down to −12 eV, or −17 for Ba 5p. A shell may have gaps between its marks, so its centre is a mean and needn't be a level. Weight in a distant band can pull a mark far out, and the centre too.", "Densities of states are of both spins, and are converged to about 5%, except beside narrow peaks and in dips. Those at the Fermi level are averaged over about 0.1 eV, so beside a steep edge they take in its tail.", "The rest of the states lies in shells that aren't named, such as most elements' outer s, or in no orbital, as between the atoms. Most metals' empty p shells aren't projected on, so their neighbours' counts and shares take in part of that weight.", "The empty d shell of Ba is projected on for the shares, and not for the counts.", "The d shell of Ba is wide enough to take in part of the neighbours' states, so its weight at the Fermi level can be too high.", "These states are calculated without spin–orbit coupling, which would split Ba 5p.", "The remaining notes are on the crystal's structure and ground state.", "r²SCAN can give a metal moments that are too large, or that the real one lacks, and can choose the wrong order."], "structure": {"cell": {"a": 11.709, "b": 3.996, "c": 7.532, "beta": 122.07}, "sites": [["Ba", "4i", 0.4461, 0, 0.6933], ["Mn", "4i", 0.1809, 0, 0.0683], ["P", "4i", 0.1953, 0, 0.7544], ["N", "2a", 0, 0, 0]], "relaxed_in": "r²SCAN", "starting_structure": "a guess, made by putting other elements into a known structure and scaling its cell"}, "values": {"filled_shells": {"Ba 5p": {"electrons_per_atom": 6.0, "centre_eV": -13.14, "lower_mark_eV": -13.9, "upper_mark_eV": -12.1}, "Mn 3d": {"electrons_per_atom": 5.5, "centre_eV": -2.64, "lower_mark_eV": -4.2, "upper_mark_eV": -0.6}, "P 3p": {"electrons_per_atom": 4.4, "centre_eV": -2.58, "lower_mark_eV": -4.1, "upper_mark_eV": -0.7}, "N 2p": {"electrons_per_atom": 4.5, "centre_eV": -2.87, "lower_mark_eV": -4.7, "upper_mark_eV": -0.8}}, "states_at_the_fermi_level_per_eV_per_atom": 0.28, "mean_states_per_eV_per_atom_in_ranges_from_the_fermi_level": {"−1.5 to 0 eV": 0.58, "−0.3 to 0 eV": 0.42, "0 to 0.3 eV": 0.28, "0 to 1.5 eV": 0.22}, "shares_at_the_fermi_level_percent": {"Mn 3d": 42, "P 3p": 32, "Ba 5d": 10, "N 2p": 10, "the rest": 7}, "states_at_the_fermi_level_per_eV_per_atom_of_its_element": {"Ba 5d": 0.1, "Mn 3d": 0.41, "P 3p": 0.31, "N 2p": 0.19}}, "ground_state": {"method": "r²SCAN", "program": "our DFT code", "energy_above_hull_meV_per_atom": 0, "magnetic_order": "antiferromagnetic"}, "notes_on_the_results": {"notes": ["Within 1.5 eV of the Fermi level the density of states, per eV and atom and averaged over about 0.1 eV, is highest (1.01) at the lower end of that range. Unaveraged, it is under 0.002, as in a gap or a very light band, from about +0.54 to +1.04 eV."]}, "run_times": {"this_property": ["Our DFT code, r²SCAN single point with density of states, 2 runs (14 atoms, 10×10×10 k-mesh, 17×17×17 k-mesh for the density of states, spin-polarised): 4.2 to 4.3 min each on 16 vCPUs (AMD EPYC).", "Of these, the runs added for the analysis of the shells (methods run: r²SCAN) used 67 vCPU-minutes.", "Of these, the runs added for the analysis of the Fermi level (methods run: r²SCAN) used 68 vCPU-minutes.", "A calculation may also rest on runs that weren't added for it."]}}